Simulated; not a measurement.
{"film": "amorphous In–Ga–Zn oxide (In:Ga:Zn = 2:3:1)", "defect": "one added O", "series": "Added O atoms in amorphous In–Ga–Zn oxide (In:Ga:Zn = 2:3:1), from site to site", "method": "Plane-wave PAW DFT in our DFT code, at the one k-point (¼, ¼, ¼) and at the film's own fixed lattice. r²SCAN found the structures, with the middle of a smooth cutoff at 330 eV in the searches and then at 540 eV. HSE06, DD-PBE0 and HISS are single points at those structures, at 510 eV. DD-PBE0 has 1/ε∞ = 0.282 of exact exchange, by the film's calculated ε∞, and HISS is a double range-separated hybrid. An even number of electrons was relaxed without spin, and then tested for a lower magnetic state in r²SCAN, but in the hybrids only at a peroxide's saddles with a narrow gap. \"HSE06, relaxed\" is no single point, but has each structure converged again in HSE06. At each charge DFT relaxed starting structures about the site. Where a first round of those gave a form of the wanted sort, with an even number of electrons, a learned potential proposed more. The lowest form of that sort was taken, which needn't be the lowest in the cell. Where hops were searched, it then settled, step by step, into any lower minimum that it reaches with its charge kept, either over less than 0.2 eV or, if that minimum is no hop away, by a way no higher than its lowest hop. The film wasn't annealed about it. At −2 the added O is an oxide ion like the rest, and is taken to be the one that is left over when all O are matched to the perfect film's sites by the least movement. At 0 two O are bonded, as a peroxide. The first starts lay within about 3.5 Å of the chosen O, and were followed wherever they relaxed to. The charge −1, which has one hole within 4.2 Å of the added O, was searched from their forms. A single hole counts as trapped if two atoms have at least 0.45 of its spin in r²SCAN, by Hirshfeld's moments. r²SCAN tends to spread a hole, and to distort the film too little about it. It may find none where a hybrid would, and the hybrids' single points may bind one too weakly. That, or a missed form, would make the correlation energy U too low. So a hole was also relaxed in HSE06 directly, with the metals pushed back from one O near the defect, and the spin set there. It began from r²SCAN's lowest minimum, or from the form with no hole, and r²SCAN's starts may include its result. In \"HSE06, relaxed\", levels and comparisons between sites take the lower of the two forms, unless that hole went over 4.2 Å away. Where it's over 0.1 eV the lower, those comparisons leave out the other methods' values that involve this charge, as a film's means always do. They leave out those values in every method where HSE06's hole didn't stay at the defect, and r²SCAN's lies over 0.2 eV above one that spread or went elsewhere. A hop moves the defect by over 1.5 Å, or changes which anions are bonded to each other. It keeps its charge all the way, and in r²SCAN has a barrier back of at least 0.15 eV. Ways on which the charge leaves for a band weren't aimed at, and don't count. An oxide ion often moves by pushing on the next, so any O within 3 Å of it may make that move. But where the spare's own place moves no more than 1.5 Å, it's called a rearrangement, and isn't ranked among the ion's hops. A peroxide's paths were searched without spin, so a lower one on which its two holes part would be missed. A hop's barrier is r²SCAN's highest saddle over the start, with no zero-point energy or correction for images. Where it has several, those within 0.1 eV of that one were tested too, and some lower ones, as where its prefactor is large. So was every saddle at which a peroxide's bond is over 1.6 Å long, or shared with a third O, as the hybrids raise those. Its rate adds the waiting time over any of them that lengthens the wait by a quarter or more in some method. An untested one may still be the slowest. A rate is along that one way, and counts no time in any minimum but the start. A hop's end may fall further. A single hop may be undone, so these aren't the activation energies of diffusion. Climbing-image nudged elastic bands (NEBs) ran towards the likeliest neighbouring minima. A saddle was sought at each hump, and any that converged was relaxed down both sides, until saddles, or NEBs with no hump, joined the two ends, or a few rounds had run. The lowest hops found are given, with each sort of end in turn. Rates are from harmonic transition-state theory with quantum modes and no thermal expansion, times Skodje and Truhlar's tunnelling factor for a parabolic barrier. A prefactor is one saddle's rate divided by exp(−barrier/kT), so it includes the zero-point energy, which the barrier leaves out. Every method's rate has r²SCAN's prefactor, in which any other mode within 15 cm⁻¹ of zero counts as 15. The modes are the whole cell's, at the lower cutoff. Structures and charges are r²SCAN's. A way that was still unjoined after a few rounds of NEBs was dropped, unless those put it under every joined hop, in which case more were run. In, Ga and Zn count as bonded to O, F or N within 2.65, 2.35 and 2.5 Å, and to Cl within 0.35 more. Two anions are bonded within 2.1 Å, or 2.3 with Cl. A metal's count of O leaves out an added O₂. Its bond to O is broken or made if it passes that length by 0.15 Å on both sides.", "film's_making": "The film is modelled by 8 cubic, periodic and stoichiometric cells of 174 atoms, with no surface and no hydrogen of their own. A learned potential cooled each from a melt, at 10 K/ps from 1,900 to 700 K, at no pressure. r²SCAN relaxed the cells to zero pressure, though a cube keeps a shear stress of about 1 GPa, and aged them: it put a vacancy (neutral, and +2) or a proton at each O, or a hydride beside each metal atom, relaxed, undid that and relaxed again, and kept any form that was over 0.04 eV lower with no O–O or metal–metal bond. A wider search can still find lower ones. A sputtered or ALD film isn't made so, and its structure may differ.", "known_errors": "At 14 sites of seven such defects in two compositions, r²SCAN's search was repeated with about twice the starts and paths. Two, of F and Cl in an O's place, found lower starts and hadn't ended. Of the others' 14 lowest barriers, eight stayed within 0.05 eV, and six fell, by 3 to 23%, so a lower hop is often missed. Converged again in cells four times as large, in r²SCAN at the lower cutoff, 13 barriers moved by 0.06 eV (root mean square; 4% of their mean), and one of them by about 20%. Another, which moves 26 atoms, didn't converge there. At the same structures, 94 r²SCAN barriers, none of them O₂'s, differed in VASP by 0.05 eV (root mean square; 4% of their mean), and the oxide ion's by 9%. Against the RPA at the same structures, 131 barriers of F, Cl, N₂ and the oxide ion differed by 8% in r²SCAN, 4% in HSE06, 5% in DD-PBE0 and 14% in HISS (root mean squares, over their mean of 1.3 eV). But 31 of a peroxide were on average 5% under the RPA's in r²SCAN, and 28% over it in HSE06, 33% in DD-PBE0 and 55% in HISS. These defects' prefactors weren't tested, and nor was the harmonic approximation.", "lab_check": "We know of no measured barrier or rate that is surely this defect's, so these values are unchecked.", "cell": {"atoms": "In24 Ga36 Zn12 O102", "side_Å": 13.04, "film's_density_g/cm³": 5.81}, "site": "cell 4, site 146, an O that was chosen at random, apart from its cell's others", "charges": [{"charge": "−2", "start": {"it_is": "an oxide ion", "its_anions": [{"atom": "O", "its_metals_(and_how_many_O_each_has)": "Ga at 1.89 Å (5 O), Ga at 1.91 Å (4 O), In at 2.29 Å (6 O), In at 2.37 Å (5 O)", "Bader_charge_e": -1.33}]}, "other_charges'_lowest_forms,_with_electrons_at_the_conduction_edge": {"0": {"away_Å": 6.7, "over_this_start,_with_that_move_but_no_barrier_eV": {"r²SCAN": 2.03, "HSE06": 2.45, "DD-PBE0": 3.36, "HISS": 3.58, "HSE06, relaxed": 2.52}}, "−1": {"away_Å": 0.6, "over_this_start,_with_that_move_but_no_barrier_eV": {"r²SCAN": 1.38, "HSE06": 1.7, "DD-PBE0": 2.15, "HISS": 2.21, "HSE06, relaxed": 1.75}}}, "search": "22 relaxations at neighbouring places, 16 NEBs and 17 saddles, some of which may be the same", "hops": [{"hop": "the spare oxide ion moves on", "the_spare's_place_moves,_whichever_O_takes_it,_by_Å": 1.56, "saddles_on_the_way": 1, "film's_change": {"furthest_move": "O by 1.56 Å", "move_over_0.5_Å": "4 O, 2 In and 1 Ga", "bonds_broken": "7 In–O and 1 Ga–O", "bonds_made": "4 In–O and 2 Ga–O"}, "saddle": {"its_unstable_mode_moves_most": "O", "moving_O's_metals": "Ga at 1.88 Å (5 O), Ga at 1.97 Å (5 O), In at 2.05 Å (6 O)", "atoms_within_3.5_Å_of_the_moving_O_xyz": "O 0.00 0.00 0.00; Ga -0.52 0.94 -1.54; Ga -1.70 -0.95 0.25; In 0.96 -0.40 1.77; O -2.26 0.41 -0.81; O -1.18 -1.00 2.11; O 1.38 1.29 -1.97; O 1.47 -2.29 0.55; O -0.35 -0.49 -2.73; O 2.66 0.90 1.20; O -1.44 -2.65 -0.58; O 0.51 1.59 2.62; In 1.68 -0.82 -2.74; In 2.59 2.04 -0.55; Ga 0.11 -3.39 0.12; O 3.09 -0.89 -1.16; Ga -0.90 2.63 2.07", "imaginary_wavenumber_cm⁻¹": 36}, "end": {"it_is": "an oxide ion", "its_anions": [{"atom": "O", "its_metals_(and_how_many_O_each_has)": "Ga at 1.98 Å (5 O), In at 2.09 Å (5 O), Ga at 2.09 Å (5 O), In at 2.22 Å (6 O)", "Bader_charge_e": -1.31}]}, "end_over_the_start_eV": {"r²SCAN": 0.88, "HSE06": 0.82, "DD-PBE0": 0.83, "HISS": 0.91, "HSE06, relaxed": 0.84}, "barrier_eV": {"r²SCAN": 1.04, "HSE06": 1.0, "DD-PBE0": 1.0, "HISS": 1.04}, "barrier's_range_across_methods": {"eV": 0.04, "percent_of_their_mean": 4}, "zero-point_change_eV": 0.0, "rates": {"100 °C": {"prefactor_THz": 1.0, "log10_of_the_rate_per_second": {"r²SCAN": -2.0, "HSE06": -1.4, "DD-PBE0": -1.5, "HISS": -2.0}, "range_in_decades": 0.6}, "250 °C": {"prefactor_THz": 1.1, "log10_of_the_rate_per_second": {"r²SCAN": 2.0, "HSE06": 2.4, "DD-PBE0": 2.4, "HISS": 2.0}, "range_in_decades": 0.4}, "400 °C": {"prefactor_THz": 1.1, "log10_of_the_rate_per_second": {"r²SCAN": 4.3, "HSE06": 4.6, "DD-PBE0": 4.6, "HISS": 4.3}, "range_in_decades": 0.3}}, "notes": ["At the saddle, a run in relaxed HSE06 failed."]}, {"hop": "the spare oxide ion moves on", "the_spare's_place_moves,_whichever_O_takes_it,_by_Å": 3.35, "saddles_on_the_way": 1, "film's_change": {"furthest_move": "O by 1.78 Å", "move_over_0.5_Å": "5 O, 2 In and 3 Ga", "bonds_broken": "6 In–O and 2 Ga–O", "bonds_made": "3 In–O and 8 Ga–O"}, "saddle": {"its_unstable_mode_moves_most": "O", "moving_O's_metals": "Ga at 2.00 Å (5 O), Ga at 2.04 Å (5 O), In at 2.19 Å (6 O), Ga at 2.20 Å (5 O)", "atoms_within_3.5_Å_of_the_moving_O_xyz": "O 0.00 0.00 0.00; Ga -0.71 -1.35 -1.30; Ga -1.18 -0.38 1.63; In 2.13 -0.46 -0.24; Ga -1.68 1.33 -0.50; O -1.20 1.54 1.44; O -1.60 -1.90 0.34; O 1.17 -1.44 -1.79; O -1.67 0.03 -2.10; In 0.85 2.21 1.29; O 0.16 2.89 -0.69; O 0.15 -0.98 2.85; O 2.64 1.02 1.18; O 2.25 -1.75 1.44; O 2.26 1.10 -2.03; O -3.38 0.77 0.19"}, "end": {"it_is": "an oxide ion", "its_anions": [{"atom": "O", "its_metals_(and_how_many_O_each_has)": "Ga at 1.94 Å (5 O), Ga at 1.95 Å (6 O), In at 2.13 Å (6 O)", "Bader_charge_e": -1.29}]}, "end_over_the_start_eV": {"r²SCAN": 0.93, "HSE06": 0.98, "DD-PBE0": 1.03, "HISS": 1.31, "HSE06, relaxed": 0.98}, "barrier_eV": {"r²SCAN": 1.41, "HSE06": 1.47, "DD-PBE0": 1.53, "HISS": 1.81, "HSE06, relaxed": 1.49}, "barrier's_range_across_methods": {"eV": 0.41, "percent_of_their_mean": 26}, "notes": ["It has no rates, as the start or the saddle has another imaginary mode, or the saddle none."]}], "barriers_of_the_other_hops_that_were_found,_in_r²SCAN_at_the_lower_cutoff_eV": [1.94, 2.06, 2.17, 2.58]}, {"charge": "0", "start": {"it_is": "a peroxide ion", "bonds": ["O–O at 1.497 Å"], "its_anions": [{"atom": "O", "its_metals_(and_how_many_O_each_has)": "Ga at 2.09 Å (6 O), In at 2.26 Å (6 O), In at 2.42 Å (6 O)", "Bader_charge_e": -0.73}, {"atom": "O", "its_metals_(and_how_many_O_each_has)": "In at 2.18 Å (6 O), In at 2.28 Å (6 O)", "Bader_charge_e": -0.72}]}, "other_charges'_lowest_forms,_with_electrons_at_the_conduction_edge": {"−1": {"away_Å": 6.1, "over_this_start,_with_that_move_but_no_barrier_eV": {"r²SCAN": -0.65, "HSE06": -0.74, "DD-PBE0": -1.22, "HISS": -1.36, "HSE06, relaxed": -0.77}}, "−2": {"away_Å": 6.7, "over_this_start,_with_that_move_but_no_barrier_eV": {"r²SCAN": -2.03, "HSE06": -2.45, "DD-PBE0": -3.36, "HISS": -3.58, "HSE06, relaxed": -2.52}}}, "search": "36 relaxations at neighbouring places, 15 NEBs and 19 saddles, some of which may be the same", "hops": [{"hop": "the O–O bond passes to another pair of O", "saddles_on_the_way": 2, "film's_change": {"furthest_move": "O by 1.04 Å", "move_over_0.5_Å": "3 O, 1 Zn and 1 In", "bonds_broken": "2 In–O, 1 Ga–O and 1 Zn–O", "bonds_made": "1 Ga–O"}, "saddle": {"its_unstable_mode_moves_most": "O", "bonds": ["O–O at 1.794 Å", "O–O at 2.022 Å"], "its_anions": [{"atom": "O", "its_metals_(and_how_many_O_each_has)": "Ga at 1.98 Å (6 O), In at 2.24 Å (6 O), In at 2.50 Å (6 O)", "Bader_charge_e": -0.71}, {"atom": "O", "its_metals_(and_how_many_O_each_has)": "Zn at 1.97 Å (4 O), Ga at 1.99 Å (6 O), Ga at 2.33 Å (6 O), In at 2.38 Å (6 O)", "Bader_charge_e": -0.98}, {"atom": "O", "its_metals_(and_how_many_O_each_has)": "Ga at 2.02 Å (5 O), In at 2.12 Å (5 O), In at 2.19 Å (6 O)", "Bader_charge_e": -1.12}], "moving_O's_metals": "Ga at 1.98 Å (6 O), In at 2.24 Å (6 O), In at 2.50 Å (6 O)", "atoms_within_3.5_Å_of_the_moving_O_xyz": "O 0.00 0.00 0.00; O -0.89 0.27 -1.53; Ga 1.27 -0.57 -1.41; O 1.18 0.27 1.62; In -0.32 1.83 1.25; In -0.87 -2.18 0.86; Zn -2.49 0.12 -0.38; O 0.56 -2.37 -0.91; O 1.64 1.24 -1.80; O -2.24 0.97 1.44; Ga -0.12 2.02 -2.07; O -0.23 3.01 -0.45; O 2.89 -0.99 -0.44; O -2.55 -1.78 -0.26; O 0.92 -2.51 1.98", "imaginary_wavenumber_cm⁻¹": 288}, "end": {"it_is": "a peroxide ion", "bonds": ["O–O at 1.496 Å"], "its_anions": [{"atom": "O", "its_metals_(and_how_many_O_each_has)": "Ga at 1.97 Å (5 O), In at 2.28 Å (5 O), Zn at 2.44 Å (5 O), In at 2.55 Å (6 O)", "Bader_charge_e": -0.71}, {"atom": "O", "its_metals_(and_how_many_O_each_has)": "Ga at 2.00 Å (6 O), Zn at 2.02 Å (5 O), In at 2.45 Å (6 O)", "Bader_charge_e": -0.76}]}, "end_over_the_start_eV": {"r²SCAN": 0.84, "HSE06": 0.87, "DD-PBE0": 0.89, "HISS": 0.96, "HSE06, relaxed": 0.86}, "barrier_eV": {"r²SCAN": 1.12, "HSE06": 1.52, "DD-PBE0": 1.61, "HISS": 1.91, "HSE06, relaxed": 1.52}, "barrier's_range_across_methods": {"eV": 0.79, "percent_of_their_mean": 51}, "zero-point_change_eV": -0.07, "rates": {"100 °C": {"prefactor_THz": 200.0, "log10_of_the_rate_per_second": {"r²SCAN": -0.9, "HSE06": -6.2, "DD-PBE0": -7.5, "HISS": -11.5, "HSE06, relaxed": -6.2}, "range_in_decades": 10.7}, "250 °C": {"prefactor_THz": 140.0, "log10_of_the_rate_per_second": {"r²SCAN": 3.3, "HSE06": -0.5, "DD-PBE0": -1.4, "HISS": -4.3, "HSE06, relaxed": -0.5}, "range_in_decades": 7.6}, "400 °C": {"prefactor_THz": 120.0, "log10_of_the_rate_per_second": {"r²SCAN": 5.7, "HSE06": 2.7, "DD-PBE0": 2.0, "HISS": -0.2, "HSE06, relaxed": 2.7}, "range_in_decades": 5.9}}}], "barriers_of_the_other_hops_that_were_found,_in_r²SCAN_at_the_lower_cutoff_eV": [1.2, 1.3, 1.31, 1.58, 1.59, 2.05, 2.1], "notes": ["In r²SCAN, HSE06, DD-PBE0, HISS and relaxed HSE06, another charge's lowest form lies under the top of every hop that was found, so it may sooner change its charge in a film that has free electrons. Doing so in place may take more."]}], "note_on_the_runs": "A run of rough relaxations has up to four, with the time of all and the steps of the longest.", "run_times": ["rough r²SCAN relaxations of a search, in our DFT code, 15 runs (175 atoms): 370 to 1,632 s each on 4 vCPUs (AMD EPYC, AMD EPYC 9755, Intel Xeon).", "rough r²SCAN bands, with their saddles and descents, in our DFT code, 31 runs (175 atoms): 231 to 6,341 s each on 4 vCPUs (AMD EPYC, AMD EPYC 9755, Intel Xeon).", "r²SCAN saddle search and single point, in our DFT code, 3 runs (175 atoms): 224 to 307 s each on 8 vCPUs (AMD EPYC, Intel Xeon).", "single points in HSE06, DD-PBE0, HISS, with the search for lower states, in our DFT code, 4 runs (175 atoms): 39 to 51 s each on one H100.", "r²SCAN relaxation and single point, in our DFT code, 3 runs (175 atoms): 160 to 288 s each on 8 vCPUs (AMD EPYC, Intel Xeon).", "single points in HSE06, DD-PBE0, HISS, with the search for lower states, in our DFT code, 2 runs (175 atoms): 747 to 797 s each on 16 vCPUs (AMD EPYC, Intel Xeon).", "HSE06 relaxation and single point, in our DFT code, 2 runs (175 atoms): 439 to 552 s each on 16 vCPUs (AMD EPYC).", "the whole cell's rough r²SCAN force constants, by finite differences, in our DFT code, 4 runs (175 atoms): 10,586 to 17,626 s each on 4 vCPUs (AMD EPYC, AMD EPYC 9755).", "the whole cell's rough r²SCAN force constants, by finite differences, in our DFT code, 2 runs (175 atoms): 180 to 205 s each on one H100.", "HSE06 saddle search and single point, in our DFT code (175 atoms): 969 s on 16 vCPUs (AMD EPYC).", "HSE06 relaxation and single point, in our DFT code (175 atoms): 23 s on one H100.", "HSE06 saddle search and single point, in our DFT code (175 atoms): 35 s on one H100.", "single points in r²SCAN, HSE06, DD-PBE0, HISS, with the search for lower states, in our DFT code, 2 runs (175 atoms): 44 to 47 s each on one H100."]}